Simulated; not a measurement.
{"formula": "FrCeSe2", "space_group": "R-3m", "property": "magnetic ground state among collinear orders", "method": {"name": "r²SCAN+rVV10", "program": "dft", "known_error": "On compounds of Ce, Yb and the actinides in our tests, it told rightly whether a magnet has a net moment or is an antiferromagnet in 29 of 41, and gave moments to 30 of 43 that have no magnetic order."}, "notes": ["The moments are spins alone, and a site's is that within a sphere whose radius is about 0.4 of its atom's shortest bond.", "The values with spin–orbit coupling rest on a further run, with no atom moved and the spins started along c. All the others leave it out. A small change in Ce's spin doesn't show that the coupling matters little.", "Nearly all the compounds of Fr from which the hull is built are copies of like elements' compounds, so a missing competing phase is likelier than usual.", "r²SCAN leaves the 4f electron of trivalent Ce at the Fermi level, which can make an insulator a metal. A partly filled 4f shell has several states in r²SCAN, and a calculation can end in one that is up to 0.1 eV per atom above the lowest.", "The nearest spins form triangles, whose three spins can't all be opposed. So a non-collinear order, which this search leaves out, may be lower.", "The moment on Ce is the spin alone, without the orbital moment, which opposes the spin and is usually larger."], "caution": "Some of these results are doubtful; see the notes after them.", "values": {"magnetic_order": "antiferromagnetic", "kind_of_order_is_decided_in_this_method": false, "net_moment_μB_per_formula_unit": 0.0, "site_moments_μB": {"Ce": [1.02, -1.02]}, "with_spin_orbit": {"sizes_of_spin_moments_μB": {"Ce": 1.0}}, "without_it_on_the_same_k_points": {"sizes_of_spin_moments_μB": {"Ce": 1.02}}, "list_of_orders": [{"order": "the ground state's order (spins opposed in 2/3 of the Ce–Ce pairs at 4.42 Å and 1/3 at 8.85 Å)", "energy_meV_per_magnetic_atom": -0.3}, {"order": "spins opposed in 2/3 of the Ce–Ce pairs at 4.42 Å and 2/3 at 8.85 Å", "energy_meV_per_magnetic_atom": -0.3}, {"order": "spins opposed in none of the Ce–Ce pairs at 4.42 Å and all at 8.85 Å", "energy_meV_per_magnetic_atom": 0.0}, {"order": "parallel spins", "energy_meV_per_magnetic_atom": 0}]}, "structure": {"cell": {"a": 4.417, "c": 25.431}, "sites": [["Fr", "3a", 0, 0, 0], ["Ce", "3b", 0, 0, 0.5], ["Se", "6c", 0, 0, 0.229]], "relaxed_in": "r²SCAN+rVV10", "starting_structure": "a guess, made by putting other elements into another crystal's structure, with its cell estimated from like compounds, by learned potentials and a fit to DFT's volumes"}, "ground_state": {"method": "r²SCAN+rVV10", "program": "dft", "energy_above_hull_meV_per_atom": 0}, "notes_on_the_results": {"notes": ["By their coarse meshes of k-points, the list's energies can be several meV off.", "The lowest orders that were compared lie within 1 meV per magnetic atom of each other, so in this method the crystal would order only below about 10 K, if at all, unless other pairs of spins couple more strongly.", "The magnetic order is undecided, since the lowest states are too close to rank with confidence. One of them has a net moment of 1.0 μB per formula unit, and the values are for another. Spins are opposed in 2/3 of the Ce–Ce pairs at 4.42 Å. The spins form alternating (101) layers, 3.8 Å apart.", "This is the lowest state found from five collinear starts. The list's distances and energies, per Ce, are from rougher runs with fewer k-points, on the structure relaxed from parallel spins. With the two compared states relaxed and with the full k-points, this state lies 0.4 meV per Ce below parallel spins. The gap depends on the order: in r²SCAN+rVV10 and on the same k-points, another state, with a net moment of 1.0 μB per formula unit, has a gap that is 0.07 eV narrower. The list leaves out the state without moments, which lies at +651.", "Beside the open 4f shell of trivalent Ce, the gap in r²SCAN+rVV10 usually opens at the 4f levels, and one of this size was typically a third of HSE06's in our tests."]}}